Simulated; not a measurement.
{"title": "N dissolved in TiAl₃, between its sites and at its vacancies", "series": ["Light impurities in TiAl₃, at Al vacancies", "Light impurities in TiAl₃, at Ti vacancies", "Light impurities in TiAl₃, between the sites", "N in intermetallic compounds, at vacancies", "N in intermetallic compounds, between the sites"], "method": "Plane-wave PAW DFT in VASP 6.6.1, in a neutral periodic cell of the ideal crystal, of fixed size, with no spin–orbit coupling. The supercells have no spin, though PBEsol tested the guest's main structures for a moment. The learned potentials PET-MAD-S 1.6 and PET-OMat-S 1.0 proposed structures and shaped the optimiser's steps, and give none of the values. r²SCAN relaxed them with quicker settings: a coarse 2×2×2 k-mesh, a smearing of 0.2 eV, a cutoff of 400 eV, and softer PAW datasets, some with fewer semicore shells. Those also gave the guest's force constants, by central differences with the host held still. Its final energies are single points at 500 eV, with the recommended or harder datasets, on a 5×5×4 mesh in the coarse mesh's density (Harris's energy), extrapolated from a smearing of 0.1 eV to none. For those each structure was given any symmetry that it had within 0.1 Å, and stretched to those datasets' lattice, which was relaxed at 800 eV. r²SCAN+rVV10, PBEsol and RPBE gave single points at those structures on the coarse mesh, stretched to each one's own lattice (for r²SCAN+rVV10 only to first order, by the pressure), and take r²SCAN's correction for the mesh and its force constants. Each relaxed its own gases and elements.", "search": "Each potential relaxed the guest from starts all over the crystal and within 2.8 Å of each vacancy, and shook the lowest forms. Forms with a neighbour of another element in the vacancy, and the guest at that neighbour's site, were also sought. r²SCAN screened the unlike low ones by single points, and relaxed the likeliest. A lower form can be missed, and the guest meets no other defect or guest. Twenty random cases were searched again, harder and from another seed but with the same potentials. They gave no lower interstitial, and one trap that was 0.04 eV lower. ", "definitions": "A solution energy is that of putting one guest atom in the crystal, in the lowest form found, and is positive where that costs energy. It's static unless it has the zero-point energies, of the guest and the gas alone. At a vacancy the guest may take the empty site or lie beside it, and the removed atom joins its own pure element (face-centred cubic Al; hexagonal close-packed Ti), so those energies are lower in a crystal that is poor in that element, and the sites are not for one equilibrium. A binding energy is that gained when an interstitial guest meets a vacancy that is already there. A solubility is the guests per host atom in equilibrium with 1 bar of each named gas, for an ideal gas and guests that don't meet. Above about −2 it only says how far the guest's activity must fall for the solution to be dilute, and any compound that the guest forms with the host would cap it. Values at a temperature count the guest's own harmonic vibrations and its equivalent places, but not the host's vibrations, expansion, melting or changes of phase, which can be worth a decade or two. A relaxation volume is the defect's swelling of the crystal at a fixed shape: the rise in the cell's pressure times its volume, over the bulk modulus for an even scaling of the perfect crystal. A free crystal's can differ much where the crystal is anisotropic or its atoms shift under pressure, and a small one even in sign. The strain energy is roughly what the even swelling would release, and hasn't been taken off.", "known_errors": "We found no sound measurement for this sort of guest and host, so these values are unchecked. In tests, a still finer mesh moved solution and binding energies by up to 0.07 eV (6%) in eight cases, harder datasets at 600 eV by up to 0.04 eV (1%) in six, and a self-consistent density moved five solution energies by up to 0.03 eV (1%). Seventeen metals' vacancies were within 3% of a second program's. The fine mesh's own correction can be 0.6 eV (20 to 60%), so the other methods, which borrow it, aren't wholly independent. The cell's size wasn't tested. Relaxation volumes come from the coarse mesh, and were up to 12% off for five interstitials, and probably about 20% for copper's vacancy, though one doubtful test gave 50%.", "host": {"name": "TiAl₃", "structure": "TiAl₃ type", "space_group": "I4/mmm (139)", "r²SCAN lattice constants, Å": [3.824, 3.824, 8.559], "r²SCAN bulk modulus, under a uniform stretch with no relaxation, GPa": 115, "supercell": "108 sites, about 11 Å or more from their images", "formation energy, eV per atom": {"r²SCAN": -0.44, "r²SCAN+rVV10": -0.44, "PBEsol": -0.4, "RPBE": -0.39}, "r²SCAN mean Bader charges, e": {"Ti": 0.91, "Al": -0.31}}, "forms": {"as an interstitial": {"solution energy, eV": {"from N₂ gas": {"static": {"r²SCAN": -0.9, "r²SCAN+rVV10": -1.02, "PBEsol": -1.09, "RPBE": -0.36}, "with zero-point energies": {"r²SCAN": -0.88, "r²SCAN+rVV10": -1.01, "PBEsol": -1.08, "RPBE": -0.35}}, "from NH₃, leaving H₂": {"static": {"r²SCAN": 0.1, "r²SCAN+rVV10": -0.03, "PBEsol": 0.14, "RPBE": 0.46}, "with zero-point energies": {"r²SCAN": -0.34, "r²SCAN+rVV10": -0.46, "PBEsol": -0.28, "RPBE": 0.04}}}, "agreement": "r²SCAN, r²SCAN+rVV10, PBEsol and RPBE put the static solution energy from N₂ gas from -1.09 to -0.36 eV, a spread of 81% of r²SCAN's value.", "log₁₀ of the solubility in this form": {"under N₂": {"100 °C": {"r²SCAN": 7.5, "r²SCAN+rVV10": 9.3, "PBEsol": 10.1, "RPBE": 0.3}, "400 °C": {"r²SCAN": 2.1, "r²SCAN+rVV10": 3.1, "PBEsol": 3.6, "RPBE": -1.9}, "800 °C": {"r²SCAN": -0.3, "r²SCAN+rVV10": 0.3, "PBEsol": 0.6, "RPBE": -2.8}}, "under NH₃ and H₂": {"100 °C": {"r²SCAN": 4.3, "r²SCAN+rVV10": 5.9, "PBEsol": 3.6, "RPBE": -0.8}, "400 °C": {"r²SCAN": 2.9, "r²SCAN+rVV10": 3.8, "PBEsol": 2.5, "RPBE": 0.1}, "800 °C": {"r²SCAN": 2.5, "r²SCAN+rVV10": 3.0, "PBEsol": 2.2, "RPBE": 0.7}}}, "r²SCAN's lowest form": {"form": "The guest lies 1.91 Å from the nearest site, which is one of Ti.", "guest's nearest atoms' distances, Å": {"Al": [1.97, 1.97, 2.21, 2.21], "Ti": [1.99, 1.99]}, "guest's Bader charge, e": -2.43, "guest's Bader volume, Å³": 14.0, "quanta of the guest's vibrations, meV": [30, 70, 76], "relaxation volume, Å³": 3.0, "strain energy of the fixed cell, eV": 0.0, "atoms around the guest (x y z from it, Å)": "Al 0.00 1.97 0.00; Al 0.00 -1.97 0.00; Ti 1.99 0.00 0.00; Ti -1.99 0.00 0.00; Al 0.00 0.00 -2.21; Al 0.00 0.00 2.21; Al 1.95 1.92 -2.16; Al -1.95 1.92 -2.16; Al 1.95 -1.92 -2.16; Al -1.95 -1.92 -2.16; Al -1.95 1.92 2.16; Al 1.95 1.92 2.16; Al -1.95 -1.92 2.16; Al 1.95 -1.92 2.16"}}, "at the Al vacancy": {"site": "Al has 2 kinds of site, and its lowest vacancy found is on the Wyckoff site 2b with or without the guest.", "lone vacancy's formation energy, eV": {"r²SCAN": 2.55, "r²SCAN+rVV10": 2.61, "PBEsol": 2.56, "RPBE": 2.29}, "solution energy, with the making of the vacancy, eV": {"from N₂ gas": {"static": {"r²SCAN": 0.6, "r²SCAN+rVV10": 0.54, "PBEsol": 0.52, "RPBE": 0.95}, "with zero-point energies": {"r²SCAN": 0.62, "r²SCAN+rVV10": 0.56, "PBEsol": 0.53, "RPBE": 0.97}}, "from NH₃, leaving H₂": {"static": {"r²SCAN": 1.59, "r²SCAN+rVV10": 1.54, "PBEsol": 1.75, "RPBE": 1.77}, "with zero-point energies": {"r²SCAN": 1.17, "r²SCAN+rVV10": 1.11, "PBEsol": 1.33, "RPBE": 1.36}}}, "binding energy, eV": {"static": {"r²SCAN": 1.05, "r²SCAN+rVV10": 1.05, "PBEsol": 0.95, "RPBE": 0.97}, "with zero-point energies": {"r²SCAN": 1.05, "r²SCAN+rVV10": 1.04, "PBEsol": 0.95, "RPBE": 0.97}}, "agreement": "r²SCAN, r²SCAN+rVV10, PBEsol and RPBE put the static binding energy from 0.95 to 1.05 eV, a spread of 10% of r²SCAN's value.", "log₁₀ of the vacancies per host atom that would trap half of the guests": {"100 °C": {"r²SCAN": -15.0, "r²SCAN+rVV10": -14.9, "PBEsol": -13.6, "RPBE": -13.9}, "400 °C": {"r²SCAN": -8.7, "r²SCAN+rVV10": -8.6, "PBEsol": -7.9, "RPBE": -8.0}, "800 °C": {"r²SCAN": -5.7, "r²SCAN+rVV10": -5.7, "PBEsol": -5.3, "RPBE": -5.3}}, "in r²SCAN": {"form": "The guest lies 1.86 Å from the nearest site, which is one of Al. Site with no atom of its own within 0.7 Å: Al (2.0 Å from the guest).", "guest's nearest atoms' distances, Å": {"Al": [1.96, 2.1, 2.1], "Ti": [1.96, 1.96]}, "guest's Bader charge, e": -2.21, "guest's Bader volume, Å³": 15.2, "quanta of the guest's vibrations, meV": [48, 56, 78], "relaxation volume, Å³": -0.1, "strain energy of the fixed cell, eV": 0.0, "atoms around the guest (x y z from it, Å)": "Al 0.00 1.96 0.00; Ti 1.96 -0.01 0.00; Ti -1.96 -0.01 0.00; Al 0.00 -0.12 -2.09; Al 0.00 -0.12 2.09; Al 1.94 1.88 -2.15; Al -1.94 1.88 -2.15; Al -1.94 1.88 2.15; Al 1.94 1.88 2.15"}}, "at the Ti vacancy": {"lone vacancy's formation energy, eV": {"r²SCAN": 2.73, "r²SCAN+rVV10": 2.78, "PBEsol": 2.59, "RPBE": 2.4}, "solution energy, with the making of the vacancy, eV": {"from N₂ gas": {"static": {"r²SCAN": 1.67, "r²SCAN+rVV10": 1.6, "PBEsol": 1.5, "RPBE": 1.93}, "with zero-point energies": {"r²SCAN": 1.68, "r²SCAN+rVV10": 1.61, "PBEsol": 1.51, "RPBE": 1.94}}, "from NH₃, leaving H₂": {"static": {"r²SCAN": 2.66, "r²SCAN+rVV10": 2.6, "PBEsol": 2.73, "RPBE": 2.75}, "with zero-point energies": {"r²SCAN": 2.23, "r²SCAN+rVV10": 2.16, "PBEsol": 2.3, "RPBE": 2.32}}}, "binding energy, eV": {"static": {"r²SCAN": 0.16, "r²SCAN+rVV10": 0.15, "PBEsol": 0.0, "RPBE": 0.11}, "with zero-point energies": {"r²SCAN": 0.17, "r²SCAN+rVV10": 0.16, "PBEsol": 0.01, "RPBE": 0.12}}, "agreement": "r²SCAN, r²SCAN+rVV10, PBEsol and RPBE put the static binding energy from 0.00 to 0.16 eV, a spread of 100% of r²SCAN's value.", "log₁₀ of the vacancies per host atom that would trap half of the guests": {"100 °C": {"r²SCAN": -3.2, "r²SCAN+rVV10": -3.1, "PBEsol": -1.0, "RPBE": -2.5}, "400 °C": {"r²SCAN": -2.2, "r²SCAN+rVV10": -2.1, "PBEsol": -1.0, "RPBE": -1.8}, "800 °C": {"r²SCAN": -1.7, "r²SCAN+rVV10": -1.7, "PBEsol": -1.0, "RPBE": -1.5}}, "in r²SCAN": {"form": "The guest lies 1.87 Å from the nearest site, which is one of Ti. Site with no atom of its own within 0.7 Å: Ti (1.9 Å from the guest).", "guest's nearest atoms' distances, Å": {"Al": [1.91, 1.91, 2.13, 2.13], "Ti": [2.03]}, "guest's Bader charge, e": -2.41, "guest's Bader volume, Å³": 16.5, "quanta of the guest's vibrations, meV": [33, 55, 78], "relaxation volume, Å³": -1.4, "strain energy of the fixed cell, eV": 0.0, "atoms around the guest (x y z from it, Å)": "Al -1.91 0.09 0.00; Al 1.91 0.09 0.00; Ti 0.00 -2.03 0.00; Al 0.00 -0.04 -2.13; Al 0.00 -0.04 2.13; Al -1.92 -1.99 -2.14; Al 1.92 -1.99 -2.14; Al -1.92 -1.99 2.14; Al 1.92 -1.99 2.14"}}}, "run_times": ["a perfect crystal, relaxed in r²SCAN in VASP, 4 runs (1 to 4 atoms): 50 to 917 s each on 32 vCPUs (AMD EPYC, Intel Xeon).", "a perfect crystal, relaxed in PBEsol in VASP, 3 runs (1 to 4 atoms): 27 to 326 s each on 32 vCPUs (AMD EPYC).", "a perfect crystal, relaxed in RPBE in VASP, 3 runs (1 to 4 atoms): 27 to 406 s each on 32 vCPUs (AMD EPYC).", "a perfect crystal, relaxed in r²SCAN+rVV10 in VASP, 3 runs (1 to 4 atoms): 52 to 873 s each on 32 vCPUs (AMD EPYC).", "a reference gas, relaxed in r²SCAN in VASP, with its vibrations, 3 runs (2 to 4 atoms): 197 to 542 s each on 16 vCPUs (AMD EPYC).", "a reference gas, relaxed in PBEsol in VASP, with its vibrations, 3 runs (2 to 4 atoms): 131 to 211 s each on 16 vCPUs (AMD EPYC).", "a reference gas, relaxed in RPBE in VASP, with its vibrations, 3 runs (2 to 4 atoms): 90 to 210 s each on 16 vCPUs (AMD EPYC).", "a reference gas, relaxed in r²SCAN+rVV10 in VASP, with its vibrations, 3 runs (2 to 4 atoms): 550 to 1,448 s each on 16 vCPUs (AMD EPYC).", "single points in r²SCAN and r²SCAN+rVV10 in VASP, with Bader charges by critic2, and r²SCAN's levels on the fine mesh, 11 runs (107 to 109 atoms): 2,533 to 6,393 s each on 32 vCPUs (AMD EPYC, Intel Xeon).", "a PBEsol single point in VASP, on the coarse mesh, 11 runs (107 to 109 atoms): 409 to 602 s each on 16 vCPUs (AMD EPYC, Intel Xeon).", "a RPBE single point in VASP, on the coarse mesh, 11 runs (107 to 109 atoms): 466 to 962 s each on 16 vCPUs (AMD EPYC, Intel Xeon).", "a search for forms and paths with the learned potential PET-MAD-S 1.6, which only proposes structures (109 atoms): 671 s on 8 vCPUs (Intel Xeon).", "a search for forms and paths with the learned potential PET-OMat-S 1.0, which only proposes structures (109 atoms): 553 s on 8 vCPUs (Intel Xeon).", "the choice of the next runs, with any further paths from the learned potential PET-MAD-S 1.6, 5 runs: 2 to 3 s each on 4 vCPUs (AMD EPYC).", "a r²SCAN single point in VASP, to screen a proposed structure, 29 runs (107 to 109 atoms): 339 to 1,035 s each on 16 vCPUs (AMD EPYC, Intel Xeon).", "a r²SCAN relaxation in VASP, with the guest's force constants, 4 runs (108 to 109 atoms): 2,378 to 2,897 s each on 32 vCPUs (AMD EPYC, Intel Xeon).", "a r²SCAN search for a saddle in VASP, with the guest's force constants and a descent to its ends, 5 runs (109 atoms): 1,809 to 7,017 s each on 32 vCPUs (AMD EPYC, Intel Xeon).", "PBEsol single points in VASP, with and without spin, 4 runs (108 to 109 atoms): 1,322 to 1,870 s each on 16 vCPUs (AMD EPYC, Intel Xeon).", "a search for single sites' forms with the learned potential PET-MAD-S 1.6, which only proposes structures, 2 runs (107 atoms): 213 to 386 s each on 4 vCPUs (AMD EPYC).", "a search for single sites' forms with the learned potential PET-OMat-S 1.0, which only proposes structures, 2 runs (107 atoms): 177 to 222 s each on 4 vCPUs (AMD EPYC).", "a r²SCAN relaxation in VASP, 3 runs (107 atoms): 594 to 617 s each on 32 vCPUs (AMD EPYC, Intel Xeon).", "a search for the guest's forms at a vacancy with the learned potential PET-MAD-S 1.6, which only proposes structures, 4 runs (108 atoms): 165 to 365 s each on 8 vCPUs (AMD EPYC, Intel Xeon).", "a search for the guest's forms at a vacancy with the learned potential PET-OMat-S 1.0, which only proposes structures, 2 runs (108 atoms): 97 to 187 s each on 8 vCPUs (AMD EPYC, Intel Xeon)."]}